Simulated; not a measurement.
{"material": "Ama2 Sr₂SnS₄(010) on Cmc2₁ BaMgF₄(010)", "family": "junctions of semiconductors and insulators", "design": {"substrate": "BaMgF4", "film": "Sr2SnS4", "fit": 1}, "method": "One abrupt interface between two stoichiometric slabs in vacuum, at 0 K, with the film strained to the substrate. Indices are on the axes of each space group's standard setting. Each crystal was relaxed beforehand in r²SCAN+rVV10 in VASP. The learned potential PET-MAD ranked its faces and endings, and with D3 chose the arrangement, and but for magnetic metals and some other magnets set the film's thinning and inner displacements and each slab's far face, which DFT holds as they are. r²SCAN+rVV10 in our DFT code (PAW, 480 eV, dipole correction) relaxed up to 6 Å on each side of the interface, and the same atoms of each slab alone, for up to three pairs of endings. The values are those of the pair with the highest work of separation less the cost of its two cuts, which is the potential's less what the bare slabs gain in DFT. Band edges are those of the unstrained bulk crystals in HSE06, plus any spin–orbit shift from r²SCAN in VASP, lined up by the atoms' potentials in each slab's middle, and followed to the interface along any field there.", "check_against_measurements": {"summary": "The valence offsets were compared with published measurements on 103 pairs, whatever face was measured, and the conduction offsets on 40, many of them derived from measured gaps. They were 0.91 and 0.93 eV off (root mean square). Half of the valence offsets were within 0.38 eV, but 19 missed by over 1 eV, and the worst by 3.9 eV. Sorted afterwards, those with a face that is said to be made neutral by a partly filled plane, or with a warning of a field, did no better than predicting no change, and those with a gap of over 6 eV were about 1.2 eV off. The work and the dipole are unchecked. About a fifth of the library was added after this comparison: most of its magnets, ordered alloys and semimetals, every crystal of over 24 atoms, and those with Pr, Nd or a noble gas.", "properties": {"valence offset": {"bar": "missed, with a mean error in a change of 0.92 eV, against a bar of 0.35 and 1.76 for predicting no change", "least_change_taken_as_resolved": "0.95 eV"}, "conduction offset": {"bar": "missed, with a mean error in a change of 0.70 eV, against a bar of 0.35 and 1.42 for predicting no change", "least_change_taken_as_resolved": "0.95 eV"}}}, "known_limit": "Our DFT code often warns that a k-mesh, which is shifted off Γ, lacks the crystal's symmetry. For 107 bulk crystals with that warning, the HSE06 gaps were within 0.1 eV of VASP's. Its effect on the slabs is untested.", "warnings": ["Nothing tests how far the two crystals would react in time, or whether this interface could be grown. Other faces, endings or oxygen contents can give very different values."], "caution": "Some of these results are doubtful; see the notes after them.", "substrate": {"formula": "BaMgF4", "space_group": "Cmc2_1", "lattice_lengths_A": [4.108, 14.245, 5.765], "face": "(010)", "cells_in_the_ending": 1, "outer_planes_before_relaxing": "F, F at 0.4 Å, Ba at 0.7 Å, MgF at 1.6 Å", "on_the_relaxed_bare_face": "each element's outermost atom lies at a depth of 0.0 Å for F, 0.9 Å for Ba and 1.4 Å for Mg", "hse06_gap_eV": 9.46, "r2scan_rvv10_gap_without_spin_orbit_coupling_eV": 8.11, "spin_orbit_coupling_included": true, "bare_ionisation_energy_eV": 10.09, "bare_electron_affinity_eV": 0.62}, "film": {"formula": "Sr2SnS4", "space_group": "Ama2", "lattice_lengths_A": [9.994, 10.327, 7.275], "face": "(010)", "cells_in_the_ending": 1, "outer_planes_before_relaxing": "Sr, S₂ at 0.7 Å, Sr at 2.0 Å, SnS₂ at 2.3 Å (the cut goes through a plane of Sr₂, and leaves it partly filled, with Sr)", "on_the_relaxed_bare_face": "each element's outermost atom lies at a depth of 0.0 Å for Sr, 0.0 Å for S and 1.7 Å for Sn", "note": "The lattice lengths are the unstrained crystal's, and the bare levels the strained film's.", "hse06_gap_eV": 3.59, "r2scan_rvv10_gap_without_spin_orbit_coupling_eV": 3.03, "spin_orbit_coupling_included": true, "bare_ionisation_energy_eV": 5.37, "bare_electron_affinity_eV": 1.78}, "fit": "1 cell of Sr₂SnS₄(010) on 3 of BaMgF₄(010), with [001] along [10-1], in 71.1 Å² and 164 atoms; the film is strained by +0.5% and −2.7% in the plane and +1.0% along its normal", "values": {"valence_offset_eV": 4.79, "conduction_offset_eV": -1.09, "work_of_separation_J_per_m2": 0.61, "shortest_distance_across_A": 2.55, "interface_dipole_eV": 0.07, "alignment": "straddling (type I), with the lower conduction edge in Sr₂SnS₄ and the higher valence edge in Sr₂SnS₄"}, "standard_errors": {}, "definitions": {"valence_offset_eV": "The film's valence edge less the substrate's.", "conduction_offset_eV": "The film's conduction edge less the substrate's.", "work_of_separation_J_per_m2": "The energy to part the interface into two relaxed slabs, with the film still strained.", "shortest_distance_across_A": "The shortest distance between an atom of the substrate and one of the film.", "interface_dipole_eV": "How far joining raises the film's levels against the substrate's, from where a common vacuum level puts them."}, "search": ["the learned potential PET-MAD, with D3's dispersion, relaxed 32 placings, and has a work of separation of 0.68 J/m² for this one", "BaMgF₄ ends, before relaxing and in one cell of its face, in F, F at 0.4 Å, Ba at 0.7 Å, MgF at 1.6 Å", "Sr₂SnS₄ ends, before relaxing and in one cell of its face, in Sr, S₂ at 0.7 Å, Sr at 2.0 Å, SnS₂ at 2.3 Å (the cut goes through a plane of Sr₂, and leaves it partly filled, with Sr)"], "other_endings": [], "bonding": "shortest distance across 2.55 Å (Sr–F, the film's atom first); contacts within 1.17 times their covalent radii and 0.7 Å of both atoms' shortest: Sr–F 5.6 per nm² at 2.55–2.82 Å, S–Ba 5.6 per nm² at 3.14–3.64 Å", "structure": {"cell_A": [[4.108, 5.765, 0.0], [-8.217, 5.765, 0.0], [0.0, 0.0, 56.0]], "symbols": "F F Ba Mg F F F F Mg Ba F F F F Ba Mg F F F F Mg Ba F F F F Ba Mg F F F F Mg Ba F F F F Ba Mg F F F F Mg Ba F F F F Ba Mg F F F F Mg Ba F F F F Ba Mg F F F F Mg Ba F F F F Ba Mg F F F F Mg Ba F F F F Ba Mg F F F F Mg Ba F F F F Ba Mg F F F F Mg Ba F F Sr S S Sr Sn S S S S Sn Sr S S Sr Sr S S Sr Sn S S S S Sn Sr S S Sr Sr S S Sr Sn S S S S Sn Sr S S Sr Sr S S Sr Sn S S S S Sn Sr S S Sr", "substrate_atoms": 108, "positions_from_the_learned_potential_A": [[-2.05, 10.08, 7.31], [-2.05, 7.2, 7.68], [-4.11, 8.66, 8.17], [-6.16, 5.61, 8.75], [-4.11, 11.34, 8.92], [-2.05, 9.65, 9.83], [-2.05, 6.73, 10.38], [-4.11, 8.43, 11.21], [-2.05, 8.46, 11.35], [-4.11, 11.52, 12.18], [-2.05, 9.96, 12.54], [-2.05, 7.28, 12.91], [-4.11, 10.16, 14.43], [-0.0, 7.08, 14.8], [-2.05, 8.63, 15.16], [-4.11, 11.33, 15.98], [-6.16, 5.54, 16.11], [-4.11, 9.58, 16.91], [-4.11, 6.7, 17.55], [-2.05, 8.42, 18.35], [-4.11, 8.45, 18.48], [-6.16, 5.75, 19.3], [-4.11, 9.96, 19.66], [-0.0, 7.28, 20.03], [-6.16, 4.4, 21.55], [-2.05, 7.08, 21.92], [-4.11, 8.64, 22.21], [-6.14, 5.59, 23.1], [-4.08, 11.35, 23.28], [-2.04, 9.65, 24.19], [-2.14, 6.85, 24.65], [0.05, 8.44, 25.94], [-2.03, 8.46, 25.77], [-3.99, 5.44, 26.1], [-2.11, 10.05, 26.86], [-2.29, 7.32, 27.3], [2.05, 4.31, 7.31], [-6.16, 7.2, 7.68], [-0.0, 2.89, 8.17], [2.06, 5.61, 8.75], [-0.0, 5.57, 8.92], [2.05, 3.89, 9.83], [-6.16, 6.73, 10.38], [0.0, 2.66, 11.21], [-6.16, 8.46, 11.35], [0.0, 5.75, 12.18], [2.05, 4.2, 12.54], [-6.16, 7.28, 12.91], [0.0, 4.4, 14.43], [-4.11, 7.08, 14.8], [-6.16, 8.63, 15.16], [0.0, 5.57, 15.98], [2.05, 5.54, 16.11], [0.0, 3.82, 16.91], [0.0, 0.94, 17.55], [-6.16, 8.42, 18.35], [0.0, 2.69, 18.48], [2.05, 5.75, 19.3], [0.0, 4.2, 19.66], [-4.11, 7.28, 20.03], [2.05, 4.4, 21.55], [-6.16, 7.08, 21.92], [-0.01, 2.87, 22.26], [1.97, 5.57, 23.13], [-0.02, 5.5, 23.15], [2.22, 3.77, 24.0], [-6.04, 6.7, 24.72], [-4.21, 8.53, 25.93], [1.93, 2.72, 25.64], [-4.17, 11.37, 26.01], [1.73, 4.45, 26.46], [-6.32, 7.39, 27.3], [-2.05, 4.31, 7.31], [2.05, 7.2, 7.68], [-4.11, 2.89, 8.17], [-2.05, 5.61, 8.75], [-4.11, 5.57, 8.92], [-2.05, 3.89, 9.83], [2.05, 6.73, 10.38], [0.0, 8.43, 11.21], [-2.05, 2.69, 11.35], [-4.11, 5.75, 12.18], [-2.05, 4.2, 12.54], [-2.05, 1.51, 12.91], [-4.11, 4.4, 14.43], [-0.0, 1.32, 14.8], [-2.05, 2.87, 15.16], [-4.11, 5.57, 15.98], [-2.05, 5.54, 16.11], [-4.11, 3.82, 16.91], [0.0, 6.7, 17.55], [-2.05, 2.66, 18.35], [0.0, 8.45, 18.48], [-2.05, 5.75, 19.3], [-4.11, 4.2, 19.66], [-0.0, 1.51, 20.03], [-2.05, 4.4, 21.55], [2.05, 7.08, 21.92], [0.01, 8.63, 22.22], [-2.02, 5.59, 23.13], [-4.11, 5.55, 23.21], [-2.24, 3.85, 24.1], [1.97, 6.76, 24.69], [0.02, 2.46, 25.21], [-1.92, 2.7, 25.68], [0.04, 6.04, 27.6], [-1.68, 4.35, 26.64], [-1.6, 1.63, 27.34], [-0.14, 5.28, 48.69], [0.97, 2.65, 48.58], [-1.82, 7.59, 48.64], [-4.63, 3.98, 47.18], [-0.05, 1.23, 46.98], [1.65, 6.71, 46.95], [-3.34, 10.51, 46.92], [-1.79, 4.5, 46.49], [-4.77, 6.79, 46.18], [-2.44, 6.82, 46.43], [2.33, 3.79, 46.04], [0.4, 2.12, 44.77], [-1.33, 8.15, 44.76], [-2.41, 2.31, 44.08], [-6.46, 5.36, 44.0], [2.83, 5.29, 43.43], [-3.67, 4.84, 43.33], [-2.18, 6.86, 42.07], [1.84, 3.93, 41.75], [-0.55, 3.92, 41.71], [-5.56, 7.44, 41.72], [0.6, 7.44, 41.2], [-2.61, 9.69, 41.21], [-4.32, 3.93, 41.17], [-0.13, 1.1, 40.85], [2.49, 4.84, 39.59], [-3.33, 5.29, 39.49], [-0.31, 5.22, 38.85], [-4.42, 8.1, 38.86], [0.78, 2.41, 38.21], [-1.62, 7.72, 38.11], [-4.24, 3.98, 36.86], [-0.21, 1.05, 36.53], [1.5, 6.8, 36.5], [-3.5, 10.33, 36.5], [-1.45, 4.56, 35.99], [-4.66, 6.8, 35.99], [-2.26, 6.81, 35.96], [1.93, 3.98, 35.63], [0.43, 1.95, 34.38], [-1.28, 8.18, 34.28], [-2.31, 2.4, 33.58], [-6.62, 5.2, 33.49], [2.72, 5.23, 33.09], [-3.78, 4.9, 32.92], [-1.91, 6.7, 31.72], [1.73, 3.9, 31.41], [-0.65, 4.02, 31.4], [-6.07, 7.34, 31.04], [0.68, 7.56, 30.58], [-2.59, 9.47, 30.77], [-4.33, 4.03, 30.74], [-0.57, 1.7, 29.64], [2.44, 4.82, 29.27], [-3.26, 5.48, 29.21], [-4.32, 8.15, 28.65]], "relaxed_positions_A": [[-2.05, 10.08, 7.31], [-2.05, 7.2, 7.68], [-4.11, 8.66, 8.17], [-6.16, 5.61, 8.75], [-4.11, 11.34, 8.92], [-2.05, 9.65, 9.83], [-2.05, 6.73, 10.38], [-4.11, 8.43, 11.21], [-2.05, 8.46, 11.35], [-4.11, 11.52, 12.18], [-2.05, 9.96, 12.54], [-2.05, 7.28, 12.91], [-4.11, 10.16, 14.43], [0.0, 7.08, 14.8], [-2.05, 8.63, 15.16], [-4.11, 11.33, 15.98], [-6.16, 5.54, 16.11], [-4.11, 9.58, 16.91], [-4.11, 6.7, 17.55], [-2.05, 8.42, 18.35], [-4.11, 8.45, 18.48], [-6.16, 5.75, 19.3], [-4.11, 9.96, 19.66], [0.0, 7.28, 20.03], [-6.16, 4.4, 21.55], [-2.05, 7.08, 21.92], [-4.11, 8.64, 22.24], [-6.14, 5.59, 23.11], [-4.09, 11.33, 23.29], [-2.02, 9.64, 24.16], [-2.15, 6.86, 24.63], [0.05, 8.47, 25.92], [-2.03, 8.47, 25.75], [-4.0, 5.47, 26.11], [-2.11, 10.07, 26.83], [-2.3, 7.34, 27.28], [2.05, 4.31, 7.31], [-6.16, 7.2, 7.68], [-0.0, 2.89, 8.17], [2.06, 5.61, 8.75], [-0.0, 5.57, 8.92], [2.05, 3.89, 9.83], [-6.16, 6.73, 10.38], [0.0, 2.66, 11.21], [-6.16, 8.46, 11.35], [0.0, 5.75, 12.18], [2.05, 4.2, 12.54], [-6.16, 7.28, 12.91], [0.0, 4.4, 14.43], [-4.11, 7.08, 14.8], [-6.16, 8.63, 15.16], [0.0, 5.57, 15.98], [2.05, 5.54, 16.11], [0.0, 3.82, 16.91], [0.0, 0.94, 17.55], [-6.16, 8.42, 18.35], [0.0, 2.69, 18.48], [2.05, 5.75, 19.3], [0.0, 4.2, 19.66], [-4.11, 7.28, 20.03], [2.05, 4.4, 21.55], [-6.16, 7.08, 21.92], [-0.01, 2.86, 22.3], [1.98, 5.57, 23.14], [-0.02, 5.51, 23.13], [2.2, 3.74, 23.97], [-6.04, 6.7, 24.71], [-4.21, 8.57, 25.89], [1.93, 2.73, 25.64], [-4.18, 11.39, 26.07], [1.7, 4.48, 26.4], [-6.29, 7.38, 27.27], [-2.05, 4.31, 7.31], [2.05, 7.2, 7.68], [-4.11, 2.89, 8.17], [-2.05, 5.61, 8.75], [-4.11, 5.57, 8.92], [-2.05, 3.89, 9.83], [2.05, 6.73, 10.38], [0.0, 8.43, 11.21], [-2.05, 2.69, 11.35], [-4.11, 5.75, 12.18], [-2.05, 4.2, 12.54], [-2.05, 1.51, 12.91], [-4.11, 4.4, 14.43], [0.0, 1.32, 14.8], [-2.05, 2.87, 15.16], [-4.11, 5.57, 15.98], [-2.05, 5.54, 16.11], [-4.11, 3.82, 16.91], [0.0, 6.7, 17.55], [-2.05, 2.66, 18.35], [0.0, 8.45, 18.48], [-2.05, 5.75, 19.3], [-4.11, 4.2, 19.66], [0.0, 1.51, 20.03], [-2.05, 4.4, 21.55], [2.05, 7.08, 21.92], [0.01, 8.62, 22.26], [-2.02, 5.58, 23.13], [-4.11, 5.55, 23.2], [-2.23, 3.83, 24.08], [1.97, 6.78, 24.68], [0.02, 2.45, 25.2], [-1.92, 2.71, 25.69], [0.02, 6.04, 27.65], [-1.67, 4.39, 26.59], [-1.6, 1.66, 27.35], [-0.13, 5.3, 48.69], [0.98, 2.66, 48.59], [-1.82, 7.61, 48.65], [-4.62, 3.99, 47.18], [-0.04, 1.25, 46.98], [1.66, 6.72, 46.95], [-3.34, 10.53, 46.93], [-1.78, 4.51, 46.5], [-4.77, 6.81, 46.18], [-2.43, 6.83, 46.43], [2.34, 3.81, 46.04], [0.41, 2.14, 44.77], [-1.32, 8.17, 44.76], [-2.4, 2.33, 44.08], [-6.45, 5.37, 44.0], [2.84, 5.31, 43.43], [-3.67, 4.85, 43.33], [-2.18, 6.88, 42.07], [1.85, 3.94, 41.75], [-0.55, 3.94, 41.71], [-5.55, 7.46, 41.72], [0.61, 7.46, 41.2], [-2.6, 9.7, 41.21], [-4.31, 3.94, 41.17], [-0.12, 1.12, 40.85], [2.5, 4.85, 39.59], [-3.32, 5.31, 39.49], [-0.3, 5.24, 38.85], [-4.41, 8.12, 38.86], [0.79, 2.43, 38.22], [-1.61, 7.74, 38.12], [-4.23, 4.0, 36.86], [-0.2, 1.06, 36.54], [1.51, 6.82, 36.5], [-3.5, 10.34, 36.5], [-1.44, 4.58, 35.99], [-4.65, 6.82, 36.0], [-2.26, 6.83, 35.96], [1.93, 4.0, 35.64], [0.44, 1.97, 34.38], [-1.27, 8.19, 34.28], [-2.31, 2.41, 33.63], [-6.6, 5.22, 33.54], [2.74, 5.25, 33.05], [-3.76, 4.9, 32.91], [-1.93, 6.72, 31.73], [1.74, 3.91, 31.39], [-0.64, 4.04, 31.38], [-6.04, 7.35, 31.04], [0.66, 7.56, 30.58], [-2.58, 9.5, 30.75], [-4.32, 4.04, 30.74], [-0.58, 1.67, 29.71], [2.44, 4.8, 29.23], [-3.24, 5.47, 29.19], [-4.31, 8.15, 28.68]], "largest_force_eV_per_A": 0.034}, "notes_on_the_results": {"warnings": ["Sr₂SnS₄'s bare levels, and so the dipole, are those of its partly filled plane, and may be far from a real surface's. So may the line-up, where the crystals hardly bond.", "The joined cell has rearranged, moving an atom of Ba in BaMgF₄ by 1.3 Å, and another search could end elsewhere."]}, "run_times": ["structure search with the learned potential PET-MAD and D3 (164 atoms): 457 s on 16 vCPUs (AMD EPYC).", "r²SCAN+rVV10 potentials and edges of a bulk crystal in our DFT code, 2 runs (12 to 14 atoms): 6 to 10 s each on 16 vCPUs (AMD EPYC).", "HSE06 band edges of a bulk crystal in our DFT code, 2 runs (12 to 14 atoms): 13 to 14 s each on 16 vCPUs (AMD EPYC).", "r²SCAN+rVV10 relaxation of a slab in our DFT code, 3 runs (56 to 164 atoms): 51 to 453 s each on 16 vCPUs (Intel Xeon).", "r²SCAN+rVV10 single point of a slab in our DFT code, 3 runs (56 to 164 atoms): 42 to 214 s each on 16 vCPUs (Intel Xeon)."]}